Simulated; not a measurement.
{"property": "binding of a point defect to a dislocation", "host": "Ru", "host_structure": "hcp", "dislocation": "basal ⟨a⟩ edge dislocation", "burgers_vector": "1/3⟨11-20⟩, 2.69 Å long", "line": "⟨1-100⟩", "glide_plane": "(0001)", "defect": "Hf in place of Ru", "series": ["Substitutes for Ru, and its vacancy, at the basal ⟨a⟩ edge dislocation in Ru, by defect", "Hf in place of Ru at the dislocations of Ru, by dislocation", "Substitutional Hf at the basal ⟨a⟩ edge dislocation in hcp elements, by host"], "definition": "The defect's energy in the perfect crystal less that at its best place found at the core, each over the same cell without it, so that a positive value means attraction. The defect is defined by the atoms added and removed, and may take any shape.", "cell": "A periodic cell of 744 atoms, 9.3 Å long along the line, has two straight dislocations of opposite sign. Each lies 23 Å from the nearest other, and the cell was strained to cancel its mean normal stresses across the line, which leaves shear stresses of up to 1.7 GPa. Like dislocations repeat every 42 Å on a glide plane, which makes a split or spread core narrower than a lone one. One dislocation takes the defect.", "method": "Plane-wave PAW DFT in our DFT code, at 0 K, with no vibrations or spin–orbit coupling. Every run has a cutoff of 330 eV (the middle of its fade, and below the program's default for many elements), with our DFT code's larger frozen core for Ru, and Gaussian smearing of 0.25 eV. PBEsol relaxed the structures, at its own lattice. The values in r²SCAN and RPBE are single points on those, scaled to each one's own volume. Each supercell's energy follows our DFT code's search for lower electronic states, magnetic ones included. The reference is a perfect supercell of 256 atoms with the same length along the line. Forces are under 0.02 eV/Å, with the atoms over 11 Å across the line from the defect held, on a 1×1×2 k-mesh that is shifted by a quarter step. Half-shifted meshes of 2×2×6 and 3×3×7 in the two cells, run from the same moments with no new search, change PBEsol's binding by +0.01 eV, which is added to each method's value. They also decide between places within 0.08 eV.", "search": "At the core the learned potential PET-MAD made 47 relaxations, from unlike sites and from random leaps. DFT relaxed 6 structures: the lowest of those and some sites picked for their strain or bonding. The perfect crystal was searched likewise, with 1 in DFT.", "known_errors": "This kind of calculation narrowly missed its check against measurements. r²SCAN gave 9 of 13 bindings within a factor of 1.5 (median error 18%), while H in Al, N in Fe, O in Ta and Ag in Al were 36 to 70% too weak. Differences between like cases had 13 of 16 signs right, but a median error of 53%, where 50% was allowed. That covers only the hosts Al, Fe, Ni, Cu, Ag, Ta and W. In a test with embedded-atom potentials, this cell bound a vacancy 35% more strongly in Mg and 9% more strongly in Zr than a cell over twice as wide. In 5 DFT repeats, a line at least half as long again changed the binding by 0.015 eV (3%) on average. In 11 random cases, a search twice as wide and from another seed changed none by over 0.03 eV (3%). On nine bindings in Al, Cu, Mo and W, eight of them in smaller cells, r²SCAN in VASP differed by 0.012 eV (2%) on average, and by at most 0.035 eV (9%). On 27 in Al, Nb and Ta it differed by 0.029 eV (4%) on average, and most for Fe, whose moments differed too: by 0.12 eV (14%) in Ta, and by 0.23 eV in Nb, where our DFT code found no binding. In 58 tests of r²SCAN, PBEsol and RPBE on small cells, these settings gave forces within 0.5% of those at 600 eV with the default cores.", "binding_energy_eV": {"PBEsol": 1.95, "r²SCAN": 1.97, "RPBE": 1.84}, "agreement": "All find attraction. They span 0.13 eV, or 7% of their mean size.", "by_place": {"about": "PBEsol's binding at each unlike place that it relaxed, on the relaxations' mesh, plus the finer meshes' change of the best place's binding. So the other rows can be 0.1 eV off.", "columns": ["x from the core's middle (Å)", "y", "the clean site's volume (% over the crystal's)", "nearest atoms", "binding (eV)"], "rows": [[0.3, 1.8, 8.9, "11 Ru at 2.57–3.21 Å", 1.95], [-1.2, 1.8, 11.2, "11 Ru at 2.57–3.17 Å", 1.79], [3.2, 1.8, 12.0, "13 Ru at 2.63–3.16 Å", 1.4], [-3.5, -0.2, -2.5, "12 Ru at 2.57–3.13 Å", 0.24], [8.3, -10.9, -0.2, "12 Ru at 2.69–2.74 Å", 0.0, "between the dislocations"], [-2.3, -2.5, -5.0, "12 Ru at 2.58–2.82 Å", -0.54]]}, "structures_in_PBEsol": {"about": "Of the main states. Atoms are given in Å from the guest, with z along the line, and at the core y normal to (0001). The crystal's nearest neighbours are 2.66 Å apart. A Löwdin charge depends on its basis, and suits only a comparison of the two places.", "clean_core": {"atoms_unlike_the_crystal's_by_common_neighbour_analysis_in_4.66_ang_of_line": {"fcc": 4, "other": 10}}, "at_the_core": {"ang_from_the_core's_middle": 1.8, "side": "away from the extra half-plane (stretched)", "clean_site's_Voronoi_volume_percent_over_the_crystal's": 8.9, "nearest_atoms": "11 Ru at 2.57–3.21 Å", "ang_off_its_site": 0.19, "host_atoms_that_moved_over_0.3_bonds": 0, "Lowdin_charge_e": 0.09, "moment_added_to_the_cell_muB": 0.0, "atoms": ["Hf 0.00 0.00 0.00", "Ru 0.01 2.04 1.56", "Ru -0.04 -2.33 -1.13", "Ru -1.54 2.08 -0.86", "Ru 1.57 2.09 -0.85", "Ru 1.19 -2.31 1.28", "Ru -1.25 -2.32 1.28", "Ru 1.87 -0.04 2.28", "Ru -1.87 -0.06 2.31", "Ru -1.86 -0.07 -2.42", "Ru 1.85 -0.04 -2.43", "Ru -3.21 0.04 -0.09", "Ru 3.24 0.04 -0.10", "Ru 2.42 -2.22 -1.03", "Ru -2.49 -2.24 -1.02", "Ru 0.01 1.97 -3.11", "Ru -2.94 2.11 1.47", "Ru 2.96 2.13 1.45"]}, "in_the_perfect_crystal": {"nearest_atoms": "12 Ru at 2.69–2.75 Å", "ang_off_its_site": 0.0, "host_atoms_that_moved_over_0.3_bonds": 0, "Lowdin_charge_e": -0.04, "moment_added_to_the_cell_muB": 0.0, "atoms": ["Hf 0.00 0.00 0.00", "Ru 0.00 2.18 1.58", "Ru 0.00 -2.18 1.58", "Ru -1.37 -2.18 -0.79", "Ru 1.37 -2.18 -0.79", "Ru -1.37 2.18 -0.79", "Ru 1.37 2.18 -0.79", "Ru -1.37 0.00 -2.37", "Ru -1.38 0.00 2.37", "Ru 1.37 0.00 -2.37", "Ru 1.38 0.00 2.37", "Ru -2.74 0.00 0.01", "Ru 2.75 0.00 0.01", "Ru 2.69 -2.12 1.55", "Ru 2.69 2.12 1.55", "Ru 0.00 -2.12 -3.10", "Ru 0.00 2.12 -3.10", "Ru -2.69 -2.12 1.55", "Ru -2.69 2.12 1.55"]}}, "run_times": ["PBEsol relaxation of the host alone in the dipole's cell, with a search for lower electronic states, in our DFT code (744 atoms): 293 s on one H200.", "a search of a defect's sites and shapes, with the learned potential PET-MAD, 2 runs (256 to 744 atoms): 135 to 399 s each on 16 vCPUs (AMD EPYC).", "PBEsol relaxation of the defect in the dipole's cell, with a search for lower electronic states, in our DFT code, 6 runs (744 atoms): 220 to 255 s each on one H100.", "PBEsol single point of the host alone in the dipole's cell, on a finer mesh, in our DFT code, 2 runs (744 atoms): 91 to 172 s each on one H200.", "PBEsol single point of the defect in the dipole's cell, on a finer mesh, in our DFT code, which lacked memory, which ended unfinished: 621 s on 32 vCPUs (AMD EPYC).", "PBEsol single point of the defect in the dipole's cell, on a finer mesh, in our DFT code (744 atoms): 146 s on one H100.", "r²SCAN single point of the defect in the dipole's cell, with a search for lower electronic states, in our DFT code (744 atoms): 376 s on one H100.", "r²SCAN single point of the host alone in the dipole's cell, with a search for lower electronic states, in our DFT code (744 atoms): 313 s on one H200.", "RPBE single point of the defect in the dipole's cell, with a search for lower electronic states, in our DFT code (744 atoms): 207 s on one H100.", "RPBE single point of the host alone in the dipole's cell, with a search for lower electronic states, in our DFT code (744 atoms): 185 s on one H200.", "PBEsol relaxation of the host alone in the perfect supercell, with a search for lower electronic states, in our DFT code (256 atoms): 671 s on 16 vCPUs (AMD EPYC).", "PBEsol relaxation of the defect in the perfect supercell, with a search for lower electronic states, in our DFT code (256 atoms): 28 s on one H100.", "PBEsol single point of the host alone in the perfect supercell, on a finer mesh, in our DFT code (256 atoms): 28 s on one H200.", "PBEsol single point of the defect in the perfect supercell, on a finer mesh, in our DFT code (256 atoms): 28 s on one H100.", "r²SCAN single point of the defect in the perfect supercell, with a search for lower electronic states, in our DFT code (256 atoms): 37 s on one H100.", "r²SCAN single point of the host alone in the perfect supercell, with a search for lower electronic states, in our DFT code (256 atoms): 1,040 s on 16 vCPUs (AMD EPYC).", "RPBE single point of the defect in the perfect supercell, with a search for lower electronic states, in our DFT code (256 atoms): 24 s on one H100.", "RPBE single point of the host alone in the perfect supercell, with a search for lower electronic states, in our DFT code (256 atoms): 582 s on 16 vCPUs (AMD EPYC)."]}